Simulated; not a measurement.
{"property": "local vibrational modes of a defect", "host": "α-quartz SiO₂", "formula": "SiO2", "defect": "F on a site of O paired with Sn on a site of Si", "symbol": "F_O–Sn_Si", "charge": "0", "space_group_of_the_host": "P3_221", "series": ["Local modes of F on a site of O paired with another defect, in α-quartz SiO₂", "Local modes of F_O–Sn_Si in α-quartz SiO₂, by charge", "Local modes of F_O–Sn_Si(0) across hosts"], "method": "Every value is calculated by DFT, and not measured, in the plane-wave PAW program VASP 6.6.1, and is in the meta-GGA r²SCAN unless it's under another method's name. The cell has 72 sites, on the lattice of r²SCAN in our DFT code, with one mean-value k-point, a cutoff of 500 eV and the PAW files F_GW_new, O_GW_new, Si and Sn_d. Each run began with a rough one in PBEsol. The form and spin that it starts from were the lowest at this charge in HSE06, in a search of many sites, shapes and spins in our DFT code, on an earlier build, in which this charge is stable for some Fermi levels. That leaves out states whose carrier spreads into the host's bands. Such a search misses a lower form in about 4% of cases. r²SCAN relaxed that start, and moved the light atom (F#1) by ±0.02 Å along three axes. The other force constants began as the perfect supercell's in r²SCAN, with guessed springs for new bonds. Those that a local mode needs were then calculated, by further moves along it, until at least 95% of it lay along calculated moves. That analysis is by our own code. To compare methods, the screened hybrid HSE06 and the GGAs PBEsol and RPBE were each set to relax the defect in that cell, and to move it there along the highest of those modes, up to three (only the highest of a degenerate set), allowing for a small change in their shape. All keep that one lattice. Each method's own would change its values. There is no dispersion term, spin–orbit coupling, temperature or zero-point expansion of the lattice.", "lab_check": "For modes of heavier atoms, r²SCAN passed a check against 45 measured lines in semiconductors, with none in an oxide. It found no mode for one. Its harmonic values of the rest were 2.0% off on average and 9% at worst, and its changes between defects in one host were 8% off, with the right sign in 269 of the 270 that were over 3%. HSE06 was about 2% off, and PBEsol and RPBE 3 to 4% too low. Over both H and heavier atoms, 45 isotope shifts were 4.6% off. Most of the measured lines were read in abstracts, reviews and tables, and no mode in a gap of the host's bands was among them.", "known_error": "In 95 defects in oxides, nitrides and other crystals with wide gaps, a cell of about twice this size changed local modes by 0.5% on average and 2.6% at most, but for one that relaxed otherwise. A 2×2×2 k-mesh changed those of about 120 defects by 0.2% on average and 3% at most. Harder PAW files at 950 eV changed 115 defects' modes by 0.5% on average and 7% at most. Moving every atom changed three defects' by at most 0.2%. A mode near a band's edge can count as local in one cell and not in another, and one can be missed if it's weakly localised, above all in a gap, or if it lies mostly on a displaced neighbour. Under 1,000 cm⁻¹ HSE06's values, which come from its forces, are now and then rough. ", "definitions": "A local mode here lies outside the perfect crystal's phonon bands (over 1% above their top, or in a gap and 2.5% clear of them), and has at least 30% of its kinetic energy on the light atoms and their neighbours. The defect's other atoms may have modes of their own, which are given apart, and only where they were calculated and lie over 2% above the bands. The point group is that of the atoms within about 3 Å of the defect, to 0.05 Å. Modes that it makes degenerate are given as one, at their mean, since the cell's shape and its k-points can split them, and can lower the point group too. Wavenumbers are harmonic unless they're called anharmonic, and are for each element's commonest isotope. Whether a mode shows in infrared absorption or Raman scattering isn't calculated. A light atom's force constants and own wavenumbers are with every other atom held, along its three principal axes, and aren't lines of a spectrum. Its quartiles are those of the wavenumbers among which its kinetic energy along that axis is shared once all atoms move. Inside the host's bands these are rough, since they rest mostly on the perfect crystal's force constants, and are no sharp lines. A small v is a vacancy.", "structure_in_r²SCAN": {"shape": "One Sn lies between the sites, with 3 O at 1.95 to 1.99 Å. One F lies on a 2-fold site of O, with 1 Si at 1.58 Å. A 4-fold site of Si is empty, 1.10 Å from the Sn and 1.68 Å from the F. Those two atoms are 2.75 Å apart.", "point_group": "C1", "atoms_Å": {"F#1": "0.000 0.000 0.000", "Si#2": "0.962 -1.072 -0.644", "Sn#3": "0.117 2.047 1.840"}, "largest_force_left_eV/Å": 0.007}, "electrons_in_r²SCAN": {"net_spin_μB": 1, "moments_in_the_atoms'_spheres_μB": {"Sn#3": 0.37}, "least_gap_within_one_spin_at_the_k_point_eV": 3.65, "energies_of_other_net_spins_above_it_unrelaxed_eV": {"3 μB": 7.0}}, "top_of_the_host's_phonon_bands_in_r²SCAN": "1226 cm⁻¹, from the force constants of a perfect cell of 144 sites. Those lack the long-range field of the longest longitudinal optical waves, which may lie higher, or in a gap. Without that field a gap among the optical bands can also close, and a mode in it then isn't listed.", "local_modes": [{"r²SCAN_wavenumber_cm⁻¹": 931, "degeneracy": 1, "lies": "in the gap between the host's phonon bands, from 861 to 1062 cm⁻¹", "motion": "It mainly stretches Si#2–F#1.", "shares_of_its_kinetic_energy": {"F#1": 0.46, "Si#2": 0.43}, "moves_for_a_longest_of_1": {"F#1": "-0.61 0.68 0.41", "Si#2": "0.48 -0.55 -0.32"}, "changes_of_bonds_with_those_moves": {"F#1–Si#2": 1.79}, "direction_of_F#1's_move": "66° from the c axis", "isotopes_in_r²SCAN": [{"change": "³⁰Si in place of ²⁸Si at Si#2", "wavenumber_cm⁻¹": 918, "shift_cm⁻¹": -13.4}], "by_method_cm⁻¹": {"r²SCAN": 931, "HSE06": 947, "PBEsol": 919, "RPBE": 904}, "methods'_range_as_%_of_their_mean": 4.6}], "light_atoms_in_r²SCAN": [{"atom": "F#1", "neighbours_Å": {"Si#2": 1.578}, "principal_axes": [{"axis": "-0.59 0.69 0.42", "force_constant_eV/Å²": 36.2, "own_wavenumber_cm⁻¹": 720, "quartiles_cm⁻¹": [350, 740, 930]}, {"axis": "0.79 0.36 0.50", "force_constant_eV/Å²": 4.32, "own_wavenumber_cm⁻¹": 249, "quartiles_cm⁻¹": [180, 220, 300]}, {"axis": "-0.20 -0.62 0.76", "force_constant_eV/Å²": 3.49, "own_wavenumber_cm⁻¹": 224, "quartiles_cm⁻¹": [120, 190, 240]}]}], "bonds_by_method_Å": {"F#1–Si#2": {"r²SCAN": 1.578, "HSE06": 1.573, "PBEsol": 1.585, "RPBE": 1.594}}, "host_crystal": {"primitive_cell_Å": ["4.9192 0.0000 0.0000", "-2.4596 4.2602 0.0000", "0.0000 0.0000 5.4160"], "supercell_matrices": {"72 sites": [[-1, -2, -1], [1, 2, -1], [2, 0, -1]]}}, "run_times": ["r²SCAN relaxation, force constants and local modes, in VASP, in the small cell (72 atoms): 3,263 s on 16 vCPUs (AMD EPYC).", "HSE06 relaxation and displacements, in VASP, in the small cell (72 atoms): 3,810 s on 32 vCPUs (AMD EPYC).", "PBEsol relaxation and displacements, in VASP, in the small cell (72 atoms): 700 s on 16 vCPUs (AMD EPYC).", "RPBE relaxation and displacements, in VASP, in the small cell (72 atoms): 1,356 s on 16 vCPUs (AMD EPYC).", "r²SCAN single point at another spin, in VASP, in the small cell (72 atoms): 182 s on 16 vCPUs (AMD EPYC)."]}